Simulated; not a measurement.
{"formula": "SnPTe3", "space_group": "Pc", "property": "band gap", "method": {"name": "HSE06, without phonons or spin–orbit coupling, but for the values that name the coupling", "program": "dft", "known_error": "In our tests on 150 semiconductors to which it gave 1 to 4 eV, HSE06 missed the measured gap by 0.3 eV on average, and was up to about 1 eV too narrow in ionic ones."}, "notes": ["HSE06's band edges were sought on its k-mesh, at points where the ground state's bands lie at or near their edges, and where its own levels pointed to a narrower gap. So a place that symmetry doesn't fix is usually taken from those bands, and is only rough.", "The change that spin–orbit coupling makes to the gap is from HSE06 made self-consistent with it.", "In our tests on 16 gaps under 4 eV, HSE06 with the coupling was 0.2 eV narrower than measured on average, and it can be 1 eV narrower in an ionic crystal.", "Coordinates of k are in the reciprocal axes of the conventional cell."], "caution": "The crystal's structure or ground state is in some doubt; see the notes after the results.", "structure": {"cell": {"a": 7.403, "b": 8.181, "c": 12.615, "beta": 124.61}, "sites": [["Sn", "2a", 0, 0.1383, 0], ["Sn", "2a", 0.4657, 0.3499, 0.5019], ["P", "2a", 0.0749, 0.346, 0.6428], ["P", "2a", 0.3149, 0.1483, 0.7675], ["Te", "2a", 0.0868, 0.072, 0.2613], ["Te", "2a", 0.3207, 0.4476, 0.1514], ["Te", "2a", 0.4723, 0.0354, 0.6531], ["Te", "2a", 0.5781, 0.272, 0.9808], ["Te", "2a", 0.8036, 0.2177, 0.4332], ["Te", "2a", 0.9006, 0.4521, 0.7472]], "relaxed_in": "r²SCAN+rVV10", "starting_structure": "a guess, made by putting other elements into another crystal's structure, and relaxing or resizing it with learned potentials"}, "values": {"band_gap_eV": 1.11, "gap_type": "indirect", "valence_top_at": "near k = (0, 0.3, 0)", "conduction_bottom_at": "near k = (0.34, 0, −0.6)", "least_direct_gap_eV": 1.22, "least_direct_gap_at": "near k = (0.23, 0.18, −0.44)", "band_gap_with_spin_orbit_eV": 1.0, "least_direct_gap_with_spin_orbit_eV": 1.09}, "ground_state": {"method": "r²SCAN+rVV10", "program": "dft", "energy_above_hull_meV_per_atom": 75, "band_gap_eV": 0.8, "band_gap_with_spin_orbit_eV": 0.71, "magnetic_order": "none"}, "notes_on_the_results": {"notes": ["The remaining notes are on the crystal's structure and ground state.", "Learned potentials relaxed some other structures of this formula and put them higher, and DFT didn't calculate them, so one may still be lower."]}, "run_times": {"this_property": ["HSE06 single point with band energies (20 atoms, 24 k-points, bands at 13 k-points): 2.8 min on 32 vCPUs (Intel Xeon).", "HSE06 single point with band energies (20 atoms, 8 k-points, bands at 3 k-points): 2.1 min on 16 vCPUs (Intel Xeon).", "HSE06+SOC single point with band energies (20 atoms, 8 k-points, bands at 3 k-points): 8.2 min on 32 vCPUs (Intel Xeon).", "Together these used 6.4 vCPU-hours."]}}